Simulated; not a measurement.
{"material": "Fddd RuAl₂(001) on P-3m1 SrMg₂As₂(10-11)", "family": "junctions of semiconductors and insulators", "design": {"substrate": "SrMg2As2", "film": "RuAl2", "fit": 1}, "method": "One abrupt interface between two stoichiometric slabs in vacuum, at 0 K, with the film strained to the substrate. Indices are on the axes of each space group's standard setting. Each crystal was relaxed beforehand in r²SCAN+rVV10 in VASP. The learned potential PET-MAD ranked its faces and endings, and with D3 chose the arrangement, and but for magnetic metals and some other magnets set the film's thinning and inner displacements and each slab's far face, which DFT holds as they are. r²SCAN+rVV10 in our DFT code (PAW, 480 eV, dipole correction) relaxed up to 6 Å on each side of the interface, and the same atoms of each slab alone, for up to three pairs of endings. The values are those of the pair with the highest work of separation less the cost of its two cuts, which is the potential's less what the bare slabs gain in DFT. Band edges are those of the unstrained bulk crystals in HSE06, plus any spin–orbit shift from r²SCAN in VASP, lined up by the atoms' potentials in each slab's middle, and followed to the interface along any field there.", "check_against_measurements": {"summary": "The valence offsets were compared with published measurements on 103 pairs, whatever face was measured, and the conduction offsets on 40, many of them derived from measured gaps. They were 0.91 and 0.93 eV off (root mean square). Half of the valence offsets were within 0.38 eV, but 19 missed by over 1 eV, and the worst by 3.9 eV. Sorted afterwards, those with a face that is said to be made neutral by a partly filled plane, or with a warning of a field, did no better than predicting no change, and those with a gap of over 6 eV were about 1.2 eV off. The work and the dipole are unchecked. About a fifth of the library was added after this comparison: most of its magnets, ordered alloys and semimetals, every crystal of over 24 atoms, and those with Pr, Nd or a noble gas.", "properties": {"valence offset": {"bar": "missed, with a mean error in a change of 0.92 eV, against a bar of 0.35 and 1.76 for predicting no change", "least_change_taken_as_resolved": "0.95 eV"}, "conduction offset": {"bar": "missed, with a mean error in a change of 0.70 eV, against a bar of 0.35 and 1.42 for predicting no change", "least_change_taken_as_resolved": "0.95 eV"}}}, "warnings": ["Nothing tests how far the two crystals would react in time, or whether this interface could be grown. Other faces, endings or oxygen contents can give very different values."], "caution": "Some of these results are doubtful; see the notes after them.", "substrate": {"formula": "SrMg2As2", "space_group": "P-3m1", "lattice_lengths_A": [4.402, 4.402, 7.389], "face": "(10-11)", "cells_in_the_ending": 1, "outer_planes_before_relaxing": "Mg, SrAs at 0.9 Å, As at 1.2 Å, Mg at 2.0 Å", "on_the_relaxed_bare_face": "each element's outermost atom lies at a depth of 0.0 Å for Mg, 0.4 Å for As and 0.7 Å for Sr", "hse06_gap_eV": 1.86, "r2scan_rvv10_gap_without_spin_orbit_coupling_eV": 1.7, "spin_orbit_coupling_included": true, "bare_ionisation_energy_eV": 4.01, "bare_electron_affinity_eV": 2.16}, "film": {"formula": "RuAl2", "space_group": "Fddd", "lattice_lengths_A": [4.699, 7.963, 8.772], "face": "(001)", "cells_in_the_ending": 1, "outer_planes_before_relaxing": "RuAl₂, RuAl₂ at 2.2 Å", "on_the_relaxed_bare_face": "each element's outermost atom lies at a depth of 0.0 Å for Al and 0.1 Å for Ru", "note": "The lattice lengths are the unstrained crystal's, and the bare levels the strained film's.", "hse06_gap_eV": 0.59, "r2scan_rvv10_gap_without_spin_orbit_coupling_eV": 0.18, "spin_orbit_coupling_included": true, "bare_ionisation_energy_eV": 4.46, "bare_electron_affinity_eV": 3.86}, "fit": "4 cells of RuAl₂(001) on 2 of SrMg₂As₂(10-11), with [110] along [1-210], in 73.2 Å² and 192 atoms; the film is strained by +2.8% and −4.9% in the plane and +0.7% along its normal", "values": {"valence_offset_eV": 1.78, "conduction_offset_eV": 0.51, "work_of_separation_J_per_m2": 1.17, "shortest_distance_across_A": 2.65, "interface_dipole_eV": 2.22, "alignment": "staggered (type II), with the lower conduction edge in SrMg₂As₂ and the higher valence edge in RuAl₂"}, "standard_errors": {"valence_offset_eV": 0.2, "conduction_offset_eV": 0.2, "interface_dipole_eV": 0.2}, "definitions": {"valence_offset_eV": "The film's valence edge less the substrate's.", "conduction_offset_eV": "The film's conduction edge less the substrate's.", "work_of_separation_J_per_m2": "The energy to part the interface into two relaxed slabs, with the film still strained.", "shortest_distance_across_A": "The shortest distance between an atom of the substrate and one of the film.", "interface_dipole_eV": "How far joining raises the film's levels against the substrate's, from where a common vacuum level puts them.", "standard_errors": "Rough allowances for tied endings, a field in a slab, charge in r²SCAN's bands or a semimetal's gap on the k-mesh. They aren't statistical, and leave out the method's own error."}, "search": ["the learned potential PET-MAD, with D3's dispersion, relaxed 32 placings, and has a work of separation of 1.22 J/m² for this one", "SrMg₂As₂ ends, before relaxing and in one cell of its face, in Mg, SrAs at 0.9 Å, As at 1.2 Å, Mg at 2.0 Å", "RuAl₂ ends, before relaxing and in one cell of its face, in RuAl₂, RuAl₂ at 2.2 Å"], "other_endings": [], "bonding": "shortest distance across 2.65 Å (Ru–Mg, the film's atom first); contacts within 1.17 times their covalent radii and 0.7 Å of both atoms' shortest: Ru–Mg 2.7 per nm² at 2.65 Å, Al–Mg 2.7 per nm² at 2.70–2.71 Å, Ru–As 5.5 per nm² at 2.82–3.04 Å, Al–Sr 5.5 per nm² at 3.13–3.28 Å, Ru–Sr 2.7 per nm² at 3.42 Å", "structure": {"cell_A": [[4.402, 0.0, 0.0], [0.0, 16.628, 0.0], [0.0, 0.0, 56.0]], "symbols": "Mg As Sr As Mg Mg As Sr As Mg Mg As Sr As Mg Mg As Sr As Mg Mg As Sr As Mg Mg As Sr As Mg Mg As Sr As Mg Mg As Sr As Mg Mg As Sr As Mg Mg As Sr As Mg Mg As Sr As Mg Mg As Sr As Mg Ru Al Al Ru Al Al Ru Al Al Ru Al Al Ru Al Al Ru Al Al Ru Al Al Ru Al Al Ru Al Al Ru Al Al Ru Al Al Ru Al Al Ru Al Al Ru Al Al Ru Al Al Ru Al Al Ru Al Al Ru Al Al Ru Al Al Ru Al Al Ru Al Al Ru Al Al Ru Al Al Ru Al Al Ru Al Al Ru Al Al Ru Al Al Ru Al Al Ru Al Al Ru Al Al Ru Al Al Ru Al Al Ru Al Al Ru Al Al Ru Al Al Ru Al Al Ru Al Al Ru Al Al Ru Al Al Ru Al Al Ru Al Al Ru Al Al Ru Al Al Ru Al Al", "substrate_atoms": 60, "positions_from_the_learned_potential_A": [[2.2, 4.29, 6.74], [4.4, 5.59, 7.16], [2.2, 7.93, 7.42], [2.2, 1.86, 7.66], [4.4, 3.1, 8.49], [4.4, 6.01, 9.8], [2.2, 7.33, 10.55], [2.2, 1.33, 10.82], [4.4, 3.62, 11.09], [2.2, 4.93, 11.81], [2.2, 7.78, 13.2], [2.2, 0.76, 13.96], [4.4, 3.07, 14.2], [2.2, 5.38, 14.44], [0.0, 6.68, 15.2], [2.2, 1.21, 16.59], [0.0, 2.51, 17.35], [2.2, 4.82, 17.59], [4.4, 7.12, 17.83], [0.0, 0.11, 18.59], [4.4, 2.96, 19.98], [2.22, 4.25, 20.8], [0.01, 6.55, 20.94], [0.03, 0.52, 21.21], [2.24, 1.81, 21.9], [2.25, 4.69, 23.4], [0.12, 5.93, 24.38], [4.36, 16.47, 24.25], [2.25, 2.11, 24.56], [0.03, 3.33, 24.87], [4.4, 12.61, 6.74], [2.2, 13.91, 7.16], [4.4, 16.25, 7.42], [4.4, 10.17, 7.66], [2.2, 11.42, 8.49], [2.2, 14.32, 9.8], [4.4, 15.64, 10.55], [4.4, 9.64, 10.82], [2.2, 11.94, 11.09], [0.0, 13.24, 11.81], [4.4, 16.09, 13.2], [0.0, 9.08, 13.96], [2.2, 11.38, 14.2], [4.4, 13.69, 14.44], [2.2, 14.99, 15.2], [4.4, 9.53, 16.59], [2.2, 10.83, 17.35], [4.4, 13.13, 17.59], [2.2, 15.44, 17.83], [2.2, 8.42, 18.59], [2.2, 11.28, 19.98], [4.38, 12.56, 20.8], [2.19, 14.86, 20.94], [2.17, 8.84, 21.21], [4.37, 10.12, 21.9], [4.35, 13.01, 23.4], [2.08, 14.25, 24.38], [2.25, 8.15, 24.25], [4.36, 10.43, 24.56], [2.17, 11.65, 24.87], [2.2, 0.39, 49.03], [0.02, 1.78, 49.25], [4.38, 15.63, 49.26], [1.09, 2.47, 46.88], [3.28, 1.13, 46.94], [1.1, 16.29, 46.94], [3.29, 2.47, 44.7], [3.31, 16.3, 44.75], [1.07, 1.12, 44.75], [4.39, 0.4, 42.54], [2.18, 15.68, 42.52], [2.21, 1.74, 42.52], [2.19, 0.4, 40.32], [0.01, 1.75, 40.34], [4.38, 15.68, 40.34], [1.09, 2.48, 38.12], [3.28, 1.13, 38.1], [1.11, 16.29, 38.1], [3.29, 2.47, 35.9], [3.31, 16.3, 35.92], [1.07, 1.13, 35.92], [4.39, 0.4, 33.7], [2.18, 15.68, 33.68], [2.21, 1.74, 33.68], [2.19, 0.39, 31.5], [0.02, 1.75, 31.54], [4.39, 15.68, 31.5], [1.08, 2.45, 29.32], [3.27, 1.16, 29.33], [1.12, 16.32, 29.24], [3.29, 2.47, 27.12], [3.31, 16.29, 27.22], [1.09, 1.17, 27.02], [2.2, 8.7, 49.03], [0.02, 10.09, 49.25], [4.38, 7.32, 49.26], [1.09, 10.79, 46.88], [3.28, 9.45, 46.94], [1.1, 7.97, 46.94], [3.29, 10.79, 44.7], [3.31, 7.98, 44.75], [1.07, 9.44, 44.75], [4.39, 8.71, 42.54], [2.18, 7.36, 42.52], [2.21, 10.06, 42.52], [2.19, 8.71, 40.32], [0.01, 10.06, 40.34], [4.38, 7.36, 40.34], [1.09, 10.79, 38.12], [3.28, 9.44, 38.1], [1.11, 7.98, 38.1], [3.29, 10.79, 35.9], [3.31, 7.98, 35.92], [1.07, 9.44, 35.92], [4.39, 8.71, 33.7], [2.18, 7.36, 33.68], [2.21, 10.06, 33.68], [2.19, 8.7, 31.51], [0.02, 10.06, 31.54], [4.38, 7.37, 31.5], [1.09, 10.77, 29.32], [3.27, 9.48, 29.33], [1.1, 8.01, 29.24], [3.3, 10.78, 27.12], [3.29, 7.98, 27.22], [1.1, 9.48, 27.01], [4.4, 4.55, 49.03], [2.22, 5.93, 49.25], [2.17, 3.16, 49.26], [3.29, 6.63, 46.88], [1.08, 5.29, 46.94], [3.3, 3.81, 46.94], [1.09, 6.63, 44.7], [1.11, 3.83, 44.75], [3.27, 5.28, 44.75], [2.19, 4.56, 42.54], [4.38, 3.21, 42.52], [0.01, 5.9, 42.52], [4.39, 4.55, 40.32], [2.21, 5.9, 40.34], [2.17, 3.21, 40.34], [3.29, 6.63, 38.12], [1.07, 5.28, 38.1], [3.31, 3.82, 38.1], [1.09, 6.63, 35.9], [1.11, 3.82, 35.92], [3.28, 5.28, 35.92], [2.19, 4.56, 33.7], [4.38, 3.21, 33.68], [0.01, 5.9, 33.68], [4.39, 4.55, 31.51], [2.22, 5.9, 31.54], [2.18, 3.21, 31.5], [3.27, 6.62, 29.32], [1.05, 5.36, 29.34], [3.3, 3.88, 29.23], [1.06, 6.6, 27.1], [1.11, 3.87, 27.29], [3.27, 5.33, 26.9], [4.4, 12.86, 49.03], [2.22, 14.25, 49.25], [2.17, 11.47, 49.26], [3.29, 14.95, 46.88], [1.08, 13.61, 46.94], [3.3, 12.13, 46.94], [1.09, 14.95, 44.7], [1.11, 12.14, 44.75], [3.27, 13.59, 44.75], [2.19, 12.87, 42.54], [4.38, 11.52, 42.52], [0.01, 14.21, 42.52], [4.39, 12.87, 40.32], [2.21, 14.22, 40.34], [2.17, 11.52, 40.34], [3.29, 14.95, 38.12], [1.07, 13.6, 38.1], [3.31, 12.14, 38.1], [1.09, 14.95, 35.9], [1.11, 12.14, 35.92], [3.28, 13.6, 35.92], [2.19, 12.87, 33.7], [4.38, 11.52, 33.68], [0.01, 14.21, 33.68], [4.4, 12.86, 31.5], [2.23, 14.22, 31.54], [2.19, 11.52, 31.5], [3.31, 14.93, 29.32], [1.09, 13.66, 29.34], [3.32, 12.19, 29.23], [1.12, 14.92, 27.1], [1.08, 12.18, 27.28], [3.32, 13.65, 26.89]], "relaxed_positions_A": [[2.2, 4.29, 6.74], [4.4, 5.59, 7.16], [2.2, 7.93, 7.42], [2.2, 1.86, 7.66], [4.4, 3.1, 8.49], [4.4, 6.01, 9.8], [2.2, 7.33, 10.55], [2.2, 1.33, 10.82], [4.4, 3.62, 11.09], [2.2, 4.93, 11.81], [2.2, 7.78, 13.2], [2.2, 0.76, 13.96], [4.4, 3.07, 14.2], [2.2, 5.38, 14.44], [0.0, 6.68, 15.2], [2.2, 1.21, 16.59], [0.0, 2.51, 17.35], [2.2, 4.82, 17.59], [4.4, 7.12, 17.83], [0.0, 0.11, 18.59], [4.4, 2.96, 19.98], [2.21, 4.25, 20.76], [0.01, 6.55, 21.0], [0.03, 0.53, 21.18], [2.24, 1.81, 21.93], [2.25, 4.71, 23.41], [0.1, 5.95, 24.31], [4.33, 16.5, 24.28], [2.23, 2.15, 24.54], [0.02, 3.37, 24.88], [4.4, 12.61, 6.74], [2.2, 13.91, 7.16], [4.4, 16.25, 7.42], [4.4, 10.17, 7.66], [2.2, 11.42, 8.49], [2.2, 14.32, 9.8], [4.4, 15.64, 10.55], [4.4, 9.64, 10.82], [2.2, 11.94, 11.09], [0.0, 13.24, 11.81], [4.4, 16.09, 13.2], [0.0, 9.08, 13.96], [2.2, 11.38, 14.2], [4.4, 13.69, 14.44], [2.2, 14.99, 15.2], [4.4, 9.53, 16.59], [2.2, 10.83, 17.35], [4.4, 13.13, 17.59], [2.2, 15.44, 17.83], [2.2, 8.42, 18.59], [2.2, 11.28, 19.98], [4.39, 12.57, 20.77], [2.18, 14.86, 21.0], [2.17, 8.85, 21.18], [4.36, 10.13, 21.93], [4.35, 13.03, 23.41], [2.09, 14.27, 24.32], [2.26, 8.18, 24.28], [4.36, 10.46, 24.54], [2.18, 11.68, 24.87], [2.21, 0.4, 49.07], [0.03, 1.79, 49.29], [4.39, 15.64, 49.3], [1.1, 2.48, 46.92], [3.29, 1.15, 46.98], [1.11, 16.3, 46.98], [3.3, 2.48, 44.74], [3.32, 16.31, 44.79], [1.08, 1.13, 44.79], [4.4, 0.41, 42.58], [2.19, 15.69, 42.56], [2.22, 1.75, 42.56], [2.2, 0.41, 40.36], [0.02, 1.76, 40.38], [4.39, 15.69, 40.38], [1.1, 2.49, 38.16], [3.29, 1.14, 38.14], [1.12, 16.3, 38.14], [3.3, 2.48, 35.94], [3.32, 16.31, 35.96], [1.09, 1.14, 35.96], [4.4, 0.41, 33.74], [2.19, 15.69, 33.72], [2.22, 1.75, 33.72], [2.2, 0.4, 31.52], [0.02, 1.75, 31.57], [4.4, 15.69, 31.54], [1.08, 2.48, 29.35], [3.27, 1.19, 29.34], [1.12, 16.34, 29.27], [3.31, 2.5, 27.13], [3.31, 16.31, 27.23], [1.1, 1.18, 27.05], [2.21, 8.72, 49.07], [0.03, 10.1, 49.29], [4.39, 7.33, 49.3], [1.1, 10.8, 46.92], [3.29, 9.46, 46.98], [1.11, 7.98, 46.98], [3.3, 10.8, 44.74], [3.32, 7.99, 44.79], [1.08, 9.45, 44.79], [4.4, 8.72, 42.58], [2.19, 7.37, 42.56], [2.22, 10.07, 42.56], [2.2, 8.72, 40.36], [0.02, 10.07, 40.38], [4.39, 7.37, 40.38], [1.1, 10.8, 38.16], [3.29, 9.45, 38.14], [1.12, 7.99, 38.14], [3.3, 10.8, 35.94], [3.32, 7.99, 35.96], [1.09, 9.45, 35.96], [4.4, 8.72, 33.74], [2.19, 7.37, 33.72], [2.22, 10.07, 33.72], [2.2, 8.72, 31.52], [0.03, 10.07, 31.57], [4.39, 7.38, 31.54], [1.1, 10.79, 29.35], [3.28, 9.5, 29.34], [1.1, 8.03, 29.27], [3.28, 10.81, 27.12], [3.29, 8.0, 27.23], [1.09, 9.5, 27.05], [4.41, 4.56, 49.07], [2.23, 5.94, 49.29], [2.19, 3.17, 49.3], [3.3, 6.64, 46.92], [1.09, 5.3, 46.98], [3.31, 3.82, 46.98], [1.1, 6.64, 44.74], [1.12, 3.84, 44.79], [3.29, 5.29, 44.79], [2.2, 4.57, 42.58], [4.39, 3.22, 42.56], [0.02, 5.91, 42.56], [4.4, 4.56, 40.36], [2.22, 5.91, 40.38], [2.19, 3.22, 40.38], [3.3, 6.64, 38.16], [1.09, 5.29, 38.14], [3.32, 3.83, 38.14], [1.1, 6.64, 35.94], [1.12, 3.83, 35.96], [3.29, 5.3, 35.96], [2.2, 4.57, 33.74], [4.39, 3.22, 33.72], [0.02, 5.91, 33.72], [4.39, 4.56, 31.52], [2.22, 5.91, 31.57], [2.19, 3.22, 31.54], [3.27, 6.64, 29.34], [1.05, 5.37, 29.36], [3.29, 3.89, 29.27], [1.09, 6.64, 27.1], [1.13, 3.89, 27.29], [3.28, 5.35, 26.95], [4.41, 12.87, 49.07], [2.23, 14.26, 49.29], [2.19, 11.49, 49.3], [3.3, 14.96, 46.92], [1.09, 13.62, 46.98], [3.31, 12.14, 46.98], [1.1, 14.96, 44.74], [1.12, 12.15, 44.79], [3.29, 13.6, 44.79], [2.2, 12.88, 42.58], [4.39, 11.53, 42.56], [0.02, 14.22, 42.56], [4.4, 12.88, 40.36], [2.22, 14.23, 40.38], [2.19, 11.53, 40.38], [3.3, 14.96, 38.16], [1.09, 13.61, 38.14], [3.32, 12.15, 38.14], [1.1, 14.96, 35.94], [1.12, 12.15, 35.96], [3.29, 13.61, 35.96], [2.2, 12.88, 33.74], [4.39, 11.53, 33.72], [0.02, 14.22, 33.72], [4.41, 12.88, 31.52], [2.24, 14.22, 31.57], [2.2, 11.53, 31.54], [3.32, 14.95, 29.34], [1.1, 13.68, 29.36], [3.32, 12.2, 29.27], [1.11, 14.95, 27.1], [1.08, 12.2, 27.28], [3.31, 13.66, 26.96]], "largest_force_eV_per_A": 0.013}, "notes_on_the_results": {"warnings": ["The slab of RuAl₂ carries a field, by which its levels are put 0.21 eV lower at the interface than in its middle. The values are less sure for that.", "Alone, the slab of RuAl₂ has states deep in its gap, as a face that isn't fully reconstructed does. Its bare levels, the dipole and the work may therefore be far from a real surface's, and so may the line-up where the crystals hardly bond.", "In r²SCAN's narrower gaps the two crystals' bands overlap, so charge that passes between them may make the offsets too small."]}, "run_times": ["structure search with the learned potential PET-MAD and D3 (192 atoms): 261 s on 16 vCPUs (AMD EPYC).", "r²SCAN+rVV10 potentials and edges of a bulk crystal in our DFT code, 2 runs (5 to 6 atoms): 5 to 6 s each on 16 vCPUs (AMD EPYC).", "HSE06 band edges of a bulk crystal in our DFT code, 2 runs (5 to 6 atoms): 12 s each on 16 vCPUs (AMD EPYC, Intel Xeon).", "r²SCAN+rVV10 relaxation of a slab in our DFT code, 3 runs (60 to 192 atoms): 49 to 1,100 s each on 16 vCPUs (Intel Xeon).", "r²SCAN+rVV10 single point of a slab in our DFT code, 3 runs (60 to 192 atoms): 50 to 516 s each on 16 vCPUs (Intel Xeon)."]}